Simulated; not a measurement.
{"material": "amorphous Ge₂₆Sb₁₀As₆Se₃₃.₆Te₂₄.₄", "family": "chalcogenide glasses", "design": {"Ge": 26, "As": 6, "Sb": 10, "Si": 0, "Ga": 0, "chalcogens": {"Se": 58, "Te": 42}}, "nominal_atomic_percent": {"Ge": 26, "Sb": 10, "As": 6, "Se": 33.64, "Te": 24.36}, "method": "One small cell of this glass, which a learned potential quenched from the melt. r²SCAN-D3 in the DFT code relaxed the atoms without spin, in a cell whose volume the potential had set, and HSE06 was run on the result. A gap lies between a cell's highest filled and lowest empty levels at Γ. The gap without tail states leaves about four orbitals per hundred atoms out of each band. The formation energy is from the elements' crystals, with no correction. The quench is many orders of magnitude faster than any real melt's, and the glass has no hydrogen or pores, so a deposited film may be denser or lighter. This composition may crystallise or unmix when it is really melted. In tests r²SCAN-D3 lowered the potential's resting cells by 20 to 75 meV/atom, so the potential's structures are approximate.", "check_against_measurements": "None of these values has been checked against measurements.", "atoms_in_the_cell": {"As": 5, "Ge": 20, "Sb": 7, "Se": 26, "Te": 19}, "shows_crystalline_order": false, "formation_energy_ev_per_atom": -0.07, "r2scan_gap_ev": 0.68, "r2scan_gap_without_tail_states_ev": 1.142, "hse06_gap_ev": 1.004, "hse06_gap_without_tail_states_ev": 1.515, "relaxation": {"converged": true, "steps": 13, "energy_change_ev": -2.061, "largest_force_left_ev_per_angstrom": 0.055}, "structure_from_the_learned_potential": {"cubic_cell_side_angstrom": 13.453, "positions_angstrom": {"As": [[3.023, 3.813, 11.437], [4.61, 12.19, 0.399], [11.237, 10.528, 2.072], [0.62, 7.1, 12.791], [4.657, 0.878, 12.514]], "Ge": [[10.138, 12.714, 1.684], [8.675, 8.129, 5.522], [5.067, 4.74, 10.505], [1.511, 8.084, 7.059], [0.562, 3.834, 4.408], [2.163, 11.247, 6.858], [5.51, 9.618, 6.251], [8.21, 6.308, 2.305], [11.598, 4.817, 11.023], [9.064, 9.864, 8.788], [4.142, 5.646, 7.343], [1.227, 11.906, 12.864], [3.878, 1.977, 4.197], [1.42, 4.918, 9.979], [7.662, 3.411, 13.381], [1.414, 9.463, 3.16], [13.301, 1.058, 2.004], [5.458, 3.566, 6.944], [0.112, 0.408, 5.769], [11.203, 11.649, 11.861]], "Sb": [[7.081, 11.499, 12.983], [11.002, 6.39, 8.937], [4.936, 7.583, 1.08], [9.265, 4.412, 5.497], [8.601, 4.691, 9.24], [6.886, 2.835, 4.733], [5.388, 13.215, 7.541]], "Se": [[0.201, 11.011, 1.589], [9.667, 2.993, 7.612], [2.66, 9.758, 8.565], [12.091, 5.771, 13.133], [4.839, 6.759, 9.314], [13.061, 2.667, 6.232], [1.094, 13.112, 7.8], [3.328, 10.916, 12.285], [6.08, 2.93, 9.23], [7.668, 6.239, 6.619], [10.554, 9.831, 13.318], [13.181, 3.294, 10.182], [13.364, 11.178, 11.035], [13.171, 3.484, 2.248], [4.213, 11.719, 5.61], [0.794, 7.175, 10.363], [2.896, 4.218, 4.224], [10.309, 9.308, 6.81], [3.749, 1.806, 6.781], [9.921, 7.268, 3.676], [7.194, 9.711, 4.579], [10.918, 0.23, 13.099], [0.585, 10.051, 5.443], [9.194, 4.253, 1.642], [7.78, 12.531, 1.791], [1.873, 4.932, 7.664]], "Te": [[3.823, 7.595, 5.545], [7.014, 0.392, 11.384], [13.07, 6.206, 5.087], [5.36, 2.398, 1.07], [3.981, 9.786, 2.695], [9.669, 3.022, 11.332], [0.477, 7.099, 2.64], [9.651, 8.101, 10.624], [1.367, 0.997, 13.155], [1.792, 0.148, 3.757], [10.527, 1.065, 3.58], [7.51, 0.306, 5.81], [6.427, 10.084, 8.671], [7.66, 8.334, 0.734], [9.833, 12.199, 9.676], [11.348, 12.57, 5.317], [6.742, 5.642, 12.238], [5.8, 5.8, 3.13], [2.546, 5.34, 0.036]]}}, "structure_relaxed_by_dft": {"cubic_cell_side_angstrom": 13.453, "positions_angstrom": {"As": [[3.117, 3.611, 11.263], [4.259, 12.501, 0.586], [11.198, 10.504, 1.788], [0.768, 6.76, 12.946], [4.465, 1.0, 12.523]], "Ge": [[9.995, 12.678, 1.642], [8.689, 8.126, 5.42], [5.27, 4.513, 10.495], [1.591, 8.124, 7.732], [0.79, 3.893, 4.298], [2.078, 11.216, 7.206], [5.401, 9.546, 6.317], [8.168, 6.441, 2.241], [11.591, 4.886, 11.063], [9.008, 9.906, 8.68], [4.209, 5.526, 7.307], [0.996, 12.102, 12.771], [4.173, 1.708, 3.899], [1.572, 4.892, 9.93], [7.697, 3.031, 0.016], [1.409, 9.834, 3.283], [13.288, 1.179, 1.922], [5.479, 3.418, 6.784], [0.277, 0.452, 5.632], [11.031, 11.75, 11.719]], "Sb": [[6.695, 11.614, 13.236], [11.077, 6.538, 9.062], [4.786, 7.495, 1.226], [9.336, 4.302, 5.337], [8.803, 4.734, 9.084], [6.991, 2.627, 4.684], [5.269, 13.354, 7.727]], "Se": [[0.052, 11.256, 1.479], [9.949, 3.049, 7.494], [2.779, 9.961, 9.018], [12.016, 5.781, 13.21], [5.157, 6.528, 9.217], [13.061, 2.682, 6.005], [1.154, 13.292, 7.777], [3.103, 11.089, 12.434], [6.253, 2.781, 9.005], [7.8, 6.154, 6.476], [10.519, 9.813, 13.066], [13.193, 3.426, 10.117], [13.214, 11.446, 10.867], [13.195, 3.668, 2.239], [4.091, 11.637, 5.815], [1.1, 7.131, 10.573], [3.163, 3.986, 4.086], [10.267, 9.331, 6.732], [3.736, 1.753, 6.635], [9.955, 7.42, 3.57], [7.073, 9.682, 4.636], [10.707, 0.252, 13.049], [0.473, 9.839, 6.202], [9.147, 4.398, 1.606], [7.648, 12.683, 1.948], [2.039, 4.586, 7.646]], "Te": [[3.597, 7.585, 5.737], [6.814, 0.27, 11.406], [0.278, 6.341, 5.121], [5.039, 2.587, 1.09], [4.04, 9.821, 2.653], [9.815, 2.98, 11.115], [0.464, 7.369, 2.53], [9.222, 8.077, 10.486], [1.325, 1.172, 13.081], [1.852, 0.187, 3.587], [10.427, 0.884, 3.64], [7.492, 0.19, 6.049], [6.373, 10.14, 8.662], [7.418, 8.405, 0.674], [9.812, 12.268, 9.457], [11.556, 12.47, 5.297], [6.892, 5.335, 12.276], [5.891, 5.968, 3.376], [2.525, 4.785, 0.042]]}}, "run_times": ["a learned potential's quench at 0.5 K/ps in LAMMPS, 4 melts to a run, 4 runs (399 to 401 atoms): 7,086 to 7,367 s each on 4 vCPUs (AMD EPYC).", "a learned potential's quench of 6 small cells in LAMMPS (80 atoms): 300 s on 4 vCPUs (AMD EPYC).", "r²SCAN-D3 relaxation, 6 runs (77 to 83 atoms): 137 to 340 s each on 16 vCPUs (AMD EPYC, Intel Xeon).", "r²SCAN-D3 single point, 6 runs (77 to 83 atoms): 11 to 29 s each on 16 vCPUs (AMD EPYC, Intel Xeon).", "HSE06 single point, 6 runs (77 to 83 atoms): 40 to 95 s each on 16 vCPUs (AMD EPYC, Intel Xeon)."]}